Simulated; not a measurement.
{"material": "Fd-3m LaRh₂(110) on R-3m NaHF₂(11-20)", "family": "metals on semiconductors and insulators", "design": {"substrate": "NaHF2", "film": "LaRh2", "fit": 1}, "method": "One abrupt interface between two stoichiometric slabs in vacuum, at 0 K, with the film strained to the substrate. Indices are on the axes of each space group's standard setting. Each crystal was relaxed beforehand in r²SCAN+rVV10 in VASP. The learned potential PET-MAD ranked its faces and endings, and with D3 chose the arrangement, and but for magnetic metals and some other magnets set the film's thinning and inner displacements and each slab's far face, which DFT holds as they are. r²SCAN+rVV10 in our DFT code (PAW, 480 eV, dipole correction) relaxed up to 6 Å on each side of the interface, and the same atoms of each slab alone, for up to three pairs of endings. The values are those of the pair with the highest work of separation less the cost of its two cuts, which is the potential's less what the bare slabs gain in DFT. Band edges are those of the unstrained bulk crystals in HSE06, plus any spin–orbit shift from r²SCAN in VASP, lined up by the atoms' potentials in each slab's middle, and followed to the interface along any field there.", "check_against_measurements": {"summary": "The barriers were compared with published measurements on 249 pairs, whatever face was measured and with a pair's two barriers related by its measured gap, and were 0.45 eV off for electrons and 0.53 for holes (root mean square), with the largest misses on wide gaps. Their differences between two substrates under one metal beat predicting none, though for electrons only narrowly without the gaps of over 5 eV, but those between two metals on one substrate didn't: they were 0.44 eV off against 0.38, though 70% of those measured at 0.2 eV or more had the right sign. The works were compared with those of 62 pairs, mostly from liquid drops on ceramics or glass and then raised by 28% (the median by which the solid metals' calculated surface energies exceed their liquids' measured surface tensions), and were 0.76 J/m² too high on average, most of all on nitrides, SiC and diamond, and their differences were worse than predicting none (1.04 against 0.54 J/m²). The dipole is unchecked. Where two metals' barriers were calculated to differ by 0.65 eV or more, the measured difference was typically a third of that, so a ranking of metals is the calculation's, and may not hold in real contacts. The 25 electron barriers that were calculated at 0.6 eV or less, with 1.5 eV or more for holes, were 0.5 eV too low on average. About a fifth of the library was added after this comparison: most of its magnets, ordered alloys and semimetals, every crystal of over 24 atoms, and those with Pr, Nd or a noble gas. Eleven electron barriers with those metals, seven of them Cr's, were then 0.77 eV off, or 0.43 without Cr on BN, which was 2.2 eV too low. Three more were stopped unfinished.", "properties": {"electron barrier": {"bar": "missed, with an error in a change of substrate of 0.63 eV, against a bar of 0.40 and 1.31 for predicting no change", "least_change_taken_as_resolved": "0.65 eV"}, "hole barrier": {"bar": "missed, with an error in a change of substrate of 0.80 eV, against a bar of 0.40 and 1.71 for predicting no change", "least_change_taken_as_resolved": "0.8 eV"}}, "failed": {"a barrier's change between two metals on one substrate": "an error of 0.44 eV, against a bar of 0.40 and 0.38 for predicting no change", "work of separation": "an error in a change of 1.04 J/m², against a bar of 0.45 and 0.54 for predicting no change"}}, "known_limit": "Against measurements of liquid metals on crystals with a gap, this method's works of separation did worse than predicting no change. They are those of ideal, clean faces, and can be many times the measured ones, above all on diamond, SiC and nitrides. Our DFT code often warns that a k-mesh, which is shifted off Γ, lacks the crystal's symmetry. For 107 bulk crystals with that warning, the HSE06 gaps were within 0.1 eV of VASP's. Its effect on the slabs is untested.", "warnings": ["Nothing tests how far the two crystals would react in time, or whether this interface could be grown. Other faces, endings or oxygen contents can give very different values."], "caution": "Some of these results are doubtful; see the notes after them.", "substrate": {"formula": "NaHF2", "space_group": "R-3m", "lattice_lengths_A": [3.359, 3.359, 13.72], "face": "(11-20)", "cells_in_the_ending": 1, "outer_planes_before_relaxing": "NaHF₂, NaHF₂ at 1.7 Å", "on_the_relaxed_bare_face": "each element's outermost atom lies at a depth of 0.0 Å for H, 0.0 Å for F and 0.1 Å for Na", "hse06_gap_eV": 9.41, "r2scan_rvv10_gap_without_spin_orbit_coupling_eV": 7.84, "spin_orbit_coupling_included": false, "bare_ionisation_energy_eV": 9.72, "bare_electron_affinity_eV": 0.31}, "film": {"formula": "LaRh2", "space_group": "Fd-3m", "lattice_lengths_A": [7.628, 7.628, 7.628], "face": "(110)", "cells_in_the_ending": 1, "outer_planes_before_relaxing": "La₂Rh₂, Rh₂ at 1.3 Å, La₂Rh₂ at 2.7 Å", "on_the_relaxed_bare_face": "each element's outermost atom lies at a depth of 0.0 Å for La and 0.1 Å for Rh", "note": "The lattice lengths are the unstrained crystal's, and the bare levels the strained film's.", "bare_work_function_eV": 3.02}, "fit": "2 cells of LaRh₂(110) on 3 of NaHF₂(11-20), with [1-12] along [4-40-1], in 79.8 Å² and 192 atoms; the film is strained by +0.6% and −3.6% in the plane and +1.9% along its normal", "values": {"electron_barrier_eV": 1.57, "hole_barrier_eV": 7.84, "work_of_separation_J_per_m2": 1.11, "shortest_distance_across_A": 1.73, "interface_dipole_eV": 1.14}, "standard_errors": {}, "definitions": {"electron_barrier_eV": "The substrate's conduction edge less the Fermi level.", "hole_barrier_eV": "The Fermi level less the substrate's valence edge.", "work_of_separation_J_per_m2": "The energy to part the interface into two relaxed slabs, with the film still strained.", "shortest_distance_across_A": "The shortest distance between an atom of the substrate and one of the film.", "interface_dipole_eV": "How far joining raises the film's levels against the substrate's, from where a common vacuum level puts them."}, "search": ["the learned potential PET-MAD, with D3's dispersion, relaxed 30 placings of 3 pairs of endings, and has a work of separation of 1.26 J/m² for this one", "NaHF₂ ends, before relaxing and in one cell of its face, in NaHF₂, NaHF₂ at 1.7 Å", "LaRh₂ ends, before relaxing and in one cell of its face, in La₂Rh₂, Rh₂ at 1.3 Å, La₂Rh₂ at 2.7 Å"], "other_endings": ["in the same DFT with LaRh₂ ending in Rh₂, La₂Rh₂ at 1.3 Å, Rh₂ at 2.7 Å, which ranks 0.48 J/m² behind: electron barrier 2.43 eV, hole barrier 6.98 eV, dipole +1.16 eV and work of separation 0.65 J/m², with a bare work function of 3.90 eV for LaRh₂ and Rh–F nearest across (its joined cell's furthest atom, of La, moved 1.88 Å; less sure, for a rearranged joined cell and the start of a reaction or of mixing)", "in the same DFT with LaRh₂ ending in Rh, La₂Rh₂ at 1.3 Å, Rh₂ at 2.7 Å (the cut goes through a plane of Rh₂, and leaves it partly filled, with Rh), which ranks 0.52 J/m² behind: electron barrier 2.53 eV, hole barrier 6.88 eV, dipole +0.82 eV and work of separation 0.57 J/m², with a bare work function of 3.66 eV for LaRh₂ and La–F nearest across (its joined cell's furthest atom, of Na, moved 1.32 Å; less sure, for a rearranged joined cell)"], "bonding": "shortest distance across 1.73 Å (Rh–H, the film's atom first); contacts within 1.17 times their covalent radii and 0.7 Å of both atoms' shortest: Rh–H 2.5 per nm² at 1.73–1.79 Å, La–F 8.8 per nm² at 2.47–2.77 Å, Rh–Na 1.3 per nm² at 2.97 Å", "structure": {"cell_A": [[-7.239, 5.356, 0.0], [-7.664, -5.356, 0.0], [0.0, 0.0, 44.8]], "symbols": "Na H F F Na H F F Na H F F Na H F F Na H F F Na H F F Na H F F Na H F F Na H F F Na H F F Na H F F Na H F F Na H F F Na H F F Na H F F Na H F F Na H F F Na H F F Na H F F Na H F F Na H F F Na H F F Na H F F Na H F F Na H F F Na H F F Na H F F Na H F F Na H F F Na H F F Na H F F Na H F F Na H F F Rh Rh La La Rh Rh Rh Rh La La Rh Rh Rh Rh La La Rh Rh Rh Rh La La Rh Rh Rh Rh La La Rh Rh Rh Rh La La Rh Rh Rh Rh La La Rh Rh Rh Rh La La Rh Rh Rh Rh La La Rh Rh Rh Rh La La Rh Rh", "substrate_atoms": 132, "positions_from_the_learned_potential_A": [[-9.93, 0.0, 6.64], [-8.58, 2.68, 6.52], [-7.59, 3.24, 6.54], [-9.57, 2.13, 6.54], [-11.07, 2.68, 8.16], [-7.45, 0.0, 8.28], [-6.41, 0.45, 8.26], [-3.52, -0.44, 8.27], [-9.93, 0.0, 9.97], [-8.59, 2.68, 9.92], [-7.53, 3.11, 9.92], [-9.63, 2.25, 9.92], [-3.83, -2.68, 11.65], [-7.45, 0.0, 11.65], [-6.41, 0.44, 11.65], [-3.53, -0.44, 11.65], [-9.94, 0.0, 13.33], [-8.59, 2.68, 13.33], [-7.54, 3.12, 13.33], [-9.63, 2.23, 13.33], [-3.83, -2.68, 15.01], [-7.45, 0.0, 15.01], [-6.41, 0.44, 15.01], [-3.53, -0.44, 15.01], [-9.94, 0.0, 16.69], [-8.59, 2.68, 16.69], [-7.54, 3.12, 16.69], [-9.63, 2.23, 16.69], [-3.83, -2.68, 18.37], [-7.45, 0.0, 18.37], [-6.41, 0.44, 18.37], [-3.53, -0.44, 18.37], [-9.94, 0.06, 20.02], [-8.54, 2.68, 20.07], [-7.51, 3.09, 20.09], [-9.6, 2.25, 20.1], [-10.97, 2.63, 21.77], [-7.65, -0.03, 21.86], [-6.53, 0.38, 21.82], [-3.47, -0.49, 21.8], [-11.11, -1.62, 22.55], [-9.01, 2.88, 23.54], [-8.31, 3.36, 22.98], [-10.01, 2.48, 24.28], [-4.96, 0.0, 6.64], [-11.28, -2.67, 6.52], [-10.29, -2.12, 6.54], [-4.6, 2.13, 6.54], [-6.1, 2.68, 8.16], [-2.48, 0.0, 8.28], [-1.44, 0.45, 8.26], [-13.45, -0.44, 8.27], [-4.97, 0.0, 9.97], [-11.28, -2.68, 9.92], [-10.23, -2.25, 9.92], [-4.67, 2.25, 9.92], [-6.1, 2.68, 11.65], [-2.48, 0.0, 11.65], [-1.44, 0.44, 11.65], [-13.46, -0.44, 11.65], [-4.97, 0.0, 13.33], [-11.28, -2.68, 13.33], [-10.24, -2.23, 13.33], [-4.67, 2.23, 13.33], [-6.1, 2.68, 15.01], [-2.48, 0.0, 15.01], [-1.44, 0.44, 15.01], [-13.46, -0.44, 15.01], [-4.97, 0.0, 16.69], [-11.28, -2.68, 16.69], [-10.24, -2.23, 16.69], [-4.67, 2.23, 16.69], [-6.1, 2.68, 18.37], [-2.48, 0.0, 18.37], [-1.44, 0.44, 18.37], [-13.46, -0.44, 18.37], [-4.99, -0.0, 20.07], [-3.76, 2.67, 20.26], [-10.33, -2.17, 20.35], [-4.75, 2.26, 20.31], [-6.41, 2.6, 21.97], [-2.49, 0.05, 21.79], [-1.47, 0.6, 21.77], [-13.53, -0.52, 21.92], [-5.06, -0.16, 23.39], [-6.31, 3.91, 25.02], [-10.42, -0.91, 24.49], [-3.99, 1.86, 23.58], [-7.66, -5.35, 6.64], [-6.31, -2.67, 6.52], [-5.32, -2.12, 6.54], [-7.3, -3.23, 6.54], [-8.79, -2.68, 8.16], [-12.42, 0.0, 8.28], [-11.38, 0.45, 8.26], [-8.48, -0.44, 8.27], [-7.66, -5.36, 9.97], [-6.31, -2.68, 9.92], [-5.26, -2.25, 9.92], [-7.36, -3.11, 9.92], [-8.8, -2.68, 11.65], [-12.42, 0.0, 11.65], [-11.37, 0.44, 11.65], [-8.5, -0.44, 11.65], [-7.66, -5.36, 13.33], [-6.32, -2.68, 13.33], [-5.27, -2.23, 13.33], [-7.36, -3.12, 13.33], [-8.8, -2.68, 15.01], [-12.42, 0.0, 15.01], [-11.37, 0.44, 15.01], [-8.5, -0.44, 15.01], [-7.66, -5.36, 16.69], [-6.32, -2.68, 16.69], [-5.27, -2.23, 16.69], [-7.36, -3.12, 16.69], [-8.8, -2.68, 18.37], [-12.42, 0.0, 18.37], [-11.37, 0.44, 18.37], [-8.5, -0.44, 18.37], [-7.25, 5.3, 20.04], [-6.17, -2.72, 20.0], [-5.19, -2.24, 20.11], [-7.23, -3.21, 19.92], [-8.53, -2.64, 21.51], [-12.52, 0.06, 21.76], [-11.49, 0.43, 21.7], [-8.67, -0.43, 21.87], [-7.71, -5.04, 23.5], [-6.43, -2.57, 23.34], [-5.47, -2.42, 23.1], [-7.76, -2.72, 23.5], [-8.27, 1.29, 38.28], [-4.39, -1.45, 38.28], [-11.14, 1.27, 37.6], [-8.78, 3.92, 37.6], [-6.23, 2.59, 37.03], [-6.34, -0.09, 37.05], [-4.49, -1.43, 35.74], [-8.18, 1.26, 35.74], [-7.19, 3.95, 34.46], [-5.28, 1.23, 34.46], [-10.06, -0.09, 34.46], [-9.96, 2.59, 34.44], [-8.15, 1.26, 33.02], [-4.53, -1.43, 33.02], [-10.95, 1.28, 31.65], [-8.96, 3.91, 31.65], [-6.23, 2.59, 31.65], [-6.34, -0.08, 31.65], [-4.5, -1.43, 30.27], [-8.17, 1.24, 30.26], [-7.15, 3.97, 28.97], [-5.31, 1.21, 28.95], [-10.12, -0.1, 28.79], [-9.94, 2.58, 28.82], [-8.13, 1.16, 27.54], [-4.44, -1.34, 27.55], [-11.22, 0.92, 25.92], [-9.05, 3.85, 26.22], [-6.35, 2.55, 26.25], [-6.24, -0.1, 26.23], [-8.48, -4.07, 38.28], [-11.84, -1.45, 38.28], [-3.69, 1.27, 37.6], [-8.99, -1.44, 37.6], [-6.44, -2.77, 37.03], [-13.79, -0.09, 37.05], [-11.94, -1.43, 35.74], [-8.4, -4.1, 35.74], [-7.4, -1.4, 34.46], [-12.73, 1.23, 34.46], [-2.61, -0.09, 34.46], [-10.17, -2.76, 34.44], [-8.36, -4.1, 33.02], [-11.98, -1.43, 33.02], [-3.5, 1.28, 31.65], [-9.17, -1.45, 31.65], [-6.44, -2.76, 31.65], [-13.79, -0.08, 31.65], [-11.95, -1.44, 30.31], [-8.37, -4.07, 30.26], [-7.43, -1.41, 28.89], [-12.73, 1.27, 28.98], [-2.58, -0.05, 28.87], [-10.19, -2.74, 28.8], [-8.38, -4.09, 27.47], [-12.14, -1.41, 27.64], [-3.78, 1.78, 25.96], [-8.36, -1.51, 25.6], [-6.22, -2.88, 26.45], [-13.87, -0.11, 26.19]], "relaxed_positions_A": [[-9.93, 0.0, 6.64], [-8.58, 2.68, 6.52], [-7.59, 3.24, 6.54], [-9.57, 2.13, 6.54], [-11.07, 2.68, 8.16], [-7.45, 0.0, 8.28], [-6.41, 0.45, 8.26], [-3.52, -0.44, 8.27], [-9.93, 0.0, 9.97], [-8.59, 2.68, 9.92], [-7.53, 3.11, 9.92], [-9.63, 2.25, 9.92], [-3.83, -2.68, 11.65], [-7.45, 0.0, 11.65], [-6.41, 0.44, 11.65], [-3.53, -0.44, 11.65], [-9.94, 0.0, 13.33], [-8.59, 2.68, 13.33], [-7.54, 3.12, 13.33], [-9.63, 2.23, 13.33], [-3.83, -2.68, 15.01], [-7.45, 0.0, 15.01], [-6.41, 0.44, 15.01], [-3.53, -0.44, 15.01], [-9.94, 0.0, 16.69], [-8.59, 2.68, 16.69], [-7.54, 3.12, 16.69], [-9.63, 2.23, 16.69], [-3.83, -2.68, 18.37], [-7.45, 0.0, 18.37], [-6.41, 0.44, 18.37], [-3.53, -0.44, 18.37], [-9.92, 0.08, 20.04], [-8.52, 2.66, 20.12], [-7.48, 3.03, 20.12], [-9.62, 2.27, 20.09], [-10.92, 2.6, 21.92], [-7.63, -0.04, 21.82], [-6.57, 0.38, 21.76], [-3.51, -0.51, 21.82], [-10.99, -1.52, 22.55], [-8.98, 2.91, 23.54], [-8.27, 3.38, 22.96], [-10.0, 2.49, 24.21], [-4.96, 0.0, 6.64], [-11.28, -2.67, 6.52], [-10.29, -2.12, 6.54], [-4.6, 2.13, 6.54], [-6.1, 2.68, 8.16], [-2.48, 0.0, 8.28], [-1.44, 0.45, 8.26], [-13.45, -0.44, 8.27], [-4.97, 0.0, 9.97], [-11.28, -2.68, 9.92], [-10.23, -2.25, 9.92], [-4.67, 2.25, 9.92], [-6.1, 2.68, 11.65], [-2.48, 0.0, 11.65], [-1.44, 0.44, 11.65], [-13.46, -0.44, 11.65], [-4.97, 0.0, 13.33], [-11.28, -2.68, 13.33], [-10.24, -2.23, 13.33], [-4.67, 2.23, 13.33], [-6.1, 2.68, 15.01], [-2.48, 0.0, 15.01], [-1.44, 0.44, 15.01], [-13.46, -0.44, 15.01], [-4.97, 0.0, 16.69], [-11.28, -2.68, 16.69], [-10.24, -2.23, 16.69], [-4.67, 2.23, 16.69], [-6.1, 2.68, 18.37], [-2.48, 0.0, 18.37], [-1.44, 0.44, 18.37], [-13.46, -0.44, 18.37], [-4.99, -0.01, 20.14], [-3.74, 2.67, 20.18], [-10.3, -2.16, 20.26], [-4.72, 2.25, 20.17], [-6.28, 2.56, 22.23], [-2.53, 0.03, 21.78], [-1.51, 0.58, 21.7], [-13.54, -0.5, 21.87], [-5.14, -0.23, 23.44], [-6.36, 3.93, 25.08], [-10.47, -1.12, 24.6], [-4.26, 1.99, 23.32], [-7.66, -5.35, 6.64], [-6.31, -2.67, 6.52], [-5.32, -2.12, 6.54], [-7.3, -3.23, 6.54], [-8.79, -2.68, 8.16], [-12.42, 0.0, 8.28], [-11.38, 0.45, 8.26], [-8.48, -0.44, 8.27], [-7.66, -5.36, 9.97], [-6.31, -2.68, 9.92], [-5.26, -2.25, 9.92], [-7.36, -3.11, 9.92], [-8.8, -2.68, 11.65], [-12.42, 0.0, 11.65], [-11.37, 0.44, 11.65], [-8.5, -0.44, 11.65], [-7.66, -5.36, 13.33], [-6.32, -2.68, 13.33], [-5.27, -2.23, 13.33], [-7.36, -3.12, 13.33], [-8.8, -2.68, 15.01], [-12.42, 0.0, 15.01], [-11.37, 0.44, 15.01], [-8.5, -0.44, 15.01], [-7.66, -5.36, 16.69], [-6.32, -2.68, 16.69], [-5.27, -2.23, 16.69], [-7.36, -3.12, 16.69], [-8.8, -2.68, 18.37], [-12.42, 0.0, 18.37], [-11.37, 0.44, 18.37], [-8.5, -0.44, 18.37], [-7.27, 5.26, 20.09], [-6.15, -2.73, 19.98], [-5.19, -2.25, 20.06], [-7.22, -3.24, 19.88], [-8.53, -2.67, 21.48], [-12.56, 0.05, 21.71], [-11.51, 0.45, 21.61], [-8.68, -0.47, 21.82], [-7.72, -5.11, 23.5], [-6.57, -2.57, 23.23], [-5.67, -2.37, 22.83], [-7.87, -2.8, 23.5], [-8.25, 1.36, 38.27], [-4.37, -1.38, 38.27], [-11.12, 1.34, 37.59], [-8.76, 3.99, 37.59], [-6.21, 2.66, 37.02], [-6.32, -0.02, 37.04], [-4.47, -1.36, 35.73], [-8.16, 1.33, 35.74], [-7.17, 4.02, 34.45], [-5.26, 1.3, 34.45], [-10.04, -0.02, 34.45], [-9.94, 2.66, 34.43], [-8.13, 1.33, 33.01], [-4.51, -1.36, 33.02], [-10.94, 1.35, 31.64], [-8.94, 3.98, 31.65], [-6.21, 2.66, 31.64], [-6.32, -0.01, 31.64], [-4.48, -1.34, 30.27], [-8.15, 1.3, 30.23], [-7.13, 4.0, 29.01], [-5.24, 1.27, 28.93], [-10.11, -0.02, 28.81], [-9.92, 2.66, 28.78], [-8.14, 1.21, 27.5], [-4.49, -1.27, 27.58], [-11.05, 0.89, 26.03], [-9.1, 3.94, 26.3], [-6.33, 2.56, 26.23], [-6.28, -0.08, 26.18], [-8.47, -4.0, 38.27], [-11.82, -1.38, 38.27], [-3.67, 1.34, 37.59], [-8.97, -1.37, 37.59], [-6.42, -2.7, 37.02], [-13.77, -0.02, 37.04], [-11.92, -1.36, 35.73], [-8.38, -4.03, 35.74], [-7.38, -1.33, 34.45], [-12.71, 1.3, 34.45], [-2.59, -0.02, 34.45], [-10.15, -2.69, 34.43], [-8.34, -4.03, 33.01], [-11.96, -1.36, 33.02], [-3.48, 1.35, 31.64], [-9.15, -1.38, 31.65], [-6.42, -2.69, 31.64], [-13.77, -0.01, 31.64], [-11.91, -1.38, 30.3], [-8.35, -3.99, 30.23], [-7.4, -1.34, 28.92], [-12.72, 1.37, 29.0], [-2.56, 0.02, 28.86], [-10.16, -2.67, 28.69], [-8.32, -4.07, 27.49], [-12.15, -1.34, 27.64], [-3.89, 1.98, 25.77], [-8.31, -1.67, 25.68], [-6.11, -2.88, 26.37], [-13.88, -0.1, 26.16]], "largest_force_eV_per_A": 0.049}, "notes_on_the_results": {"warnings": ["The joined cell has rearranged, moving an atom of H in NaHF₂ by 3.4 Å, and another search could end elsewhere.", "The crystals have begun to react or mix, and the values include that. These atoms have lost at least half of their shortest bonds to their own crystal, and are bonded to the other: 1 H of NaHF₂ (from F to Rh) and 2 F of NaHF₂ (from H to La)."]}, "run_times": ["structure search with the learned potential PET-MAD and D3 (192 atoms): 652 s on 16 vCPUs (AMD EPYC).", "r²SCAN+rVV10 potentials and edges of a bulk crystal in our DFT code (4 atoms): 4 s on 16 vCPUs (AMD EPYC).", "HSE06 band edges of a bulk crystal in our DFT code (4 atoms): 9 s on 16 vCPUs (Intel Xeon).", "r²SCAN+rVV10 relaxation of a slab in our DFT code, 6 runs (60 to 192 atoms): 82 to 1,131 s each on 16 vCPUs (AMD EPYC, Intel Xeon).", "r²SCAN+rVV10 single point of a slab in our DFT code, 3 runs (192 atoms): 185 to 261 s each on 60 vCPUs (AMD EPYC, Intel Xeon).", "r²SCAN+rVV10 single point of a slab in our DFT code, 4 runs (60 to 132 atoms): 101 to 181 s each on 16 vCPUs (Intel Xeon).", "r²SCAN+rVV10 relaxation of a slab in our DFT code (192 atoms): 1,643 s on 16 vCPUs (Intel Xeon)."]}